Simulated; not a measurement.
{"title": "Diffusion of Nb through Ti₂N, as an interstitial", "series": ["Guests in Ti₂N, between the sites", "Nb in conducting nitrides, between the sites"], "method": "Plane-wave PAW DFT in our DFT code, in a neutral periodic cell of the ideal crystal, of fixed size, at 0 K, with no zero-point energy or spin–orbit coupling. The learned potential PET-MAD-S 1.6 proposed starting structures, and gives none of the values. r²SCAN relaxed them with quicker settings: a 2×2×2 k-mesh, a smearing of 0.2 eV, coarser grids, larger cores for a host's late metals, and plane waves that fade out around 390 eV. r²SCAN's energies are single points at those structures, on a 6×6×6 mesh (interpolated from a coarser one) with that cutoff at 510 eV and a search for lower electronic and magnetic states, and are extrapolated from a smearing of 0.1 eV to none. PBEsol, RPBE and optB86b-vdW gave single points on the coarse mesh, with spin only where r²SCAN has moments and with those structures stretched to each one's own lattice, and take r²SCAN's correction for the mesh.", "search": "The potential found 22 forms and tried 104 paths between them. r²SCAN then made 26 relaxations, screened the saddles that could matter by single points, and made 22 climbing-image elastic bands, from bent starts. No saddle's vibrations were calculated. The search lets the guest push out a host atom that stays near, but adds no other defect to the ideal crystal. This is diffusion through the perfect lattice, while in a real film grain boundaries are often much faster.", "definitions": "The migration barrier is the highest saddle of the lowest path found on which the guest can travel without end, over the defect's lowest form. The highest saddle over the guest's own element is the solution energy plus the barrier. The guest comes from body-centred cubic Nb. A relaxation volume is by how much the defect would swell the crystal at a fixed shape (which the bulk modulus also assumes), and directions are on the conventional cell's three axes.", "known_errors": "Interstitials' barriers in compounds haven't been checked against measurements. In tests, a final mesh 1.6 times as dense moved 9 barriers by 0.01 eV on average (0.4% of their size, and 0.03 eV at most), and 21 vacancies' formation energies by 0.03 eV on average (1.4% of their size, and 0.13 eV at most). Cells of twice the size moved 14 barriers by 0.09 eV on average (3.0% of their size, and 0.39 eV at most), and 12 vacancies' formation energies by 0.07 eV on average (2.3% of their size, and 0.29 eV at most). VASP in our DFT code's place moved 7 barriers by 0.01 eV on average (0.3% of their size, and 0.02 eV at most), and 4 vacancies' formation energies by 0.01 eV on average (0.3% of their size, and 0.02 eV at most). The search can miss a lower path or form. Of 53 routes that a test searched again, twice as hard and with other potentials, 4 ended with a saddle or a resting form over 0.1 eV lower, and 2 with one that much higher, by up to 23% of the barrier. ", "host": {"name": "Ti₂N", "structure": "anti-rutile", "space_group": "P4_2/mnm (136)", "r²SCAN lattice constants, Å": [4.935, 4.935, 3.023], "r²SCAN bulk modulus, GPa": 217, "supercell": "96 sites, at least 11.57 Å from their images", "formation energy, eV per atom": {"r²SCAN": -1.47, "PBEsol": -1.47, "RPBE": -1.18, "optB86b-vdW": -1.45}, "r²SCAN chemical potentials, in eV from the pure elements'": {"Ti-rich": {"Ti": 0.0, "N": -4.4}, "N-rich": {"Ti": -2.2, "N": 0.0}}}, "values": {"migration barrier, eV": {"r²SCAN": 1.09, "PBEsol": 1.14, "RPBE": 0.96, "optB86b-vdW": 1.05}, "solution energy, eV": {"r²SCAN": 5.67, "PBEsol": 5.35, "RPBE": 5.56, "optB86b-vdW": 5.22}, "highest saddle over the guest's own element, eV": {"r²SCAN": 6.76, "PBEsol": 6.49, "RPBE": 6.52, "optB86b-vdW": 6.27}, "directions": "That barrier is for travel along [1 -1 0] or any equivalent.", "migration barrier in all three dimensions, eV": {"r²SCAN": 1.32, "PBEsol": 1.3, "RPBE": 1.16, "optB86b-vdW": 1.21}, "with the guest never resting on a host atom's site": {"lowest such form over the lowest of all, eV": {"r²SCAN": 0.55, "PBEsol": 0.57, "RPBE": 0.46, "optB86b-vdW": 0.55}, "migration barrier from that form, eV": {"r²SCAN": 0.77, "PBEsol": 0.73, "RPBE": 0.7, "optB86b-vdW": 0.67}}, "agreement": "r²SCAN, PBEsol, RPBE and optB86b-vdW put the migration barrier from 0.96 to 1.14 eV, a spread of 17% of r²SCAN's value."}, "rates": {"about": "Each is log₁₀ of a rate in s⁻¹, as ν exp(−E/kT) with that functional's energy. ν is 3 THz, the frequency in a sine-shaped well of the limiting hop's r²SCAN height, length and mass. That leaves out the entropy and the number of equivalent hops, which can add two or more decades, and an error of 0.1 eV is 0.75 decades at 400 °C.", "one interstitial's passages over the highest saddle": {"100 °C": {"r²SCAN": -2.2, "PBEsol": -2.9, "RPBE": -0.4, "optB86b-vdW": -1.7}, "400 °C": {"r²SCAN": 4.3, "PBEsol": 3.9, "RPBE": 5.3, "optB86b-vdW": 4.6}, "800 °C": {"r²SCAN": 7.4, "PBEsol": 7.1, "RPBE": 8.0, "optB86b-vdW": 7.5}}}, "the lowest form, in r²SCAN": {"form": "The guest is on a site of Ti, 0.09 Å from its centre. An atom of Ti (3.2 Å from the guest) lies off the sites, 2.0 Å from an atom of Ti.", "guest's nearest atoms' distances, Å": {"N": [2.1, 2.13, 2.16]}, "guest's moment, μB": 0.0, "relaxation volume, Å³": 13.7, "atoms around the guest (x y z from it, Å)": "N -0.99 -1.02 1.54; N 1.53 1.47 -0.06; N -0.99 -1.06 -1.59; Ti -1.96 -2.09 -0.07; Ti 0.57 2.47 1.50; Ti 0.51 2.44 -1.59; Ti -2.46 0.39 -1.59; Ti 2.48 0.42 -1.58; Ti 0.48 -2.50 -1.57; Ti 0.45 -2.60 1.43; Ti 2.62 0.48 1.41; Ti 0.61 -0.36 2.95; Ti -2.74 0.22 1.32; Ti 0.02 -0.04 -3.09; Ti -1.08 0.71 2.93; Ti -1.94 2.83 -0.03"}, "the highest saddle, in r²SCAN": {"on a hop in which": "the guest moves 1.5 Å and an atom of Ti moves 1.2 Å", "guest's nearest atoms' distances, Å": {"Ti": [2.31, 2.31, 2.53, 2.53, 2.56, 2.56], "N": [2.39, 2.39, 2.93, 2.93]}, "guest's moment, μB": 0.0, "relaxation volume, Å³": 15.2, "atoms around the guest (x y z from it, Å)": "Ti 1.29 1.91 -0.15; Ti -1.29 -1.91 -0.15; N -2.38 0.02 -0.09; N 2.38 -0.02 -0.09; Ti 1.65 -1.19 1.50; Ti -1.65 1.19 1.50; Ti 1.58 -1.14 -1.67; Ti -1.58 1.14 -1.67; N -0.01 -2.56 1.41; N 0.01 2.56 1.41; N 0.00 -2.60 -1.65; N 0.00 2.60 -1.65; Ti 0.96 1.44 2.87; Ti -0.96 -1.44 2.87"}, "path": {"about": "Energies here are r²SCAN's with the quicker settings, over form A, which is the lowest with the final ones. These hops can be repeated without end, and each round advances the guest by 3.49 Å along [1 -1 0] on average.", "forms": {"A": {"energy, eV": 0.0, "form": "The guest is on a site of Ti, 0.09 Å from its centre. An atom of Ti (3.2 Å from the guest) lies off the sites, 2.0 Å from an atom of Ti."}, "B": {"energy, eV": 0.05, "form": "The guest is on a site of Ti, 0.09 Å from its centre. An atom of Ti (3.7 Å from the guest) lies off the sites, 2.01 Å from an atom of Ti."}, "C": {"energy, eV": 0.29, "form": "The guest is on a site of Ti, 0.39 Å from its centre. Empty or shared site: Ti (3.2 Å from the guest). An atom of Ti (2.4 Å from the guest) lies off the sites, 2.01 Å from an atom of Ti. An atom of Ti (3.8 Å from the guest) lies off the sites, 2.01 Å from an atom of Ti."}, "D": {"energy, eV": 0.54, "form": "The guest lies off the sites, 0.72 Å from the nearest. Empty or shared site: Ti (0.7 Å from the guest). An atom of Ti lies off the sites, 2.13 Å from the guest."}, "E": {"energy, eV": 0.7, "form": "The guest lies off the sites, 1.38 Å from the nearest. Empty or shared site: Ti (1.4 Å from the guest). An atom of Ti (2.3 Å from the guest) lies off the sites, 2.2 Å from an atom of N."}}, "hops": [{"from": "A", "to": "B", "in which": "an atom of Ti moves 1.44 Å", "top, eV": 0.59}, {"from": "B", "to": "C", "in which": "an atom of Ti moves 1.74 Å", "top, eV": 0.5}, {"from": "C", "to": "D", "in which": "an atom of Ti moves 1.88 Å", "top, eV": 0.95}, {"from": "D", "to": "E", "in which": "the guest moves 0.73 Å", "top, eV": 0.79}, {"from": "E", "to": "D", "in which": "the guest moves 1.5 Å and an atom of Ti moves 1.2 Å", "top, eV": 1.06}, {"from": "D", "to": "C", "in which": "an atom of Ti moves 1.88 Å", "top, eV": 0.95}, {"from": "C", "to": "B", "in which": "an atom of Ti moves 1.74 Å", "top, eV": 0.5}, {"from": "B", "to": "A", "in which": "an atom of Ti moves 1.44 Å", "top, eV": 0.59}, {"from": "A", "to": "A", "in which": "an atom of Ti moves 0.81 Å and an atom of Ti moves 0.81 Å", "top, eV": 0.29}]}, "run_times": ["r²SCAN relaxation of the perfect supercell, in our DFT code (96 atoms): 59 s on 16 vCPUs (AMD EPYC).", "r²SCAN single points at the full cutoff, on the fine mesh with a search for lower electronic states, and on the coarse mesh, in our DFT code (96 atoms): 1,086 s on 16 vCPUs (Intel Xeon).", "single points in PBEsol, RPBE, optB86b-vdW, in our DFT code (96 atoms): 85 s on 8 vCPUs (AMD EPYC).", "relaxations of a reference crystal or molecule in each functional, in our DFT code, 8 runs (1 to 6 atoms): 7 to 43 s each on 8 vCPUs (AMD EPYC).", "a search for forms and paths with the learned potential PET-MAD-S 1.6, which only proposes structures, 2 runs (97 atoms): 2,107 to 2,234 s each on 8 vCPUs (AMD EPYC).", "a stretch of the search for the lowest path, which is many r²SCAN relaxations and elastic bands, in our DFT code (97 atoms): 515 s on one H100.", "r²SCAN single points at the full cutoff, on the fine mesh with a search for lower electronic states, and on the coarse mesh, in our DFT code, 7 runs (97 atoms): 29 to 55 s each on one H100.", "single points in PBEsol, RPBE, optB86b-vdW, in our DFT code (97 atoms): 31 s on one H100."]}